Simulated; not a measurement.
{"formula": "Ca2AuGa3", "space_group": "Cm", "property": "plasma frequency and Fermi velocity", "method": {"name": "r²SCAN", "program": "The DFT code and BoltzTraP2 26.3.1", "known_error": "In our tests on 28 metals, its plasma frequencies missed the measured ones by 13% in the median and were mostly too high, most of all in the magnets Fe and FeSn, at 1.7 and 2.6 times the measured."}, "notes": ["BoltzTraP2 interpolated the bands from 440 irreducible k-points. The sums over the Fermi surface are at 300 K, without spin–orbit coupling. The plasma frequency is Drude's, unscreened. All electrons are taken to have one mean free path λ, which isn't calculated. Correlations that make electrons heavier are left out."], "caution": "The crystal's structure or ground state is in some doubt; see the notes after the results.", "structure": {"cell": {"a": 10.614, "b": 4.441, "c": 7.262, "beta": 132.22}, "sites": [["Ca", "2a", 0, 0, 0], ["Ca", "2a", 0.0883, 0, 0.5947], ["Au", "2a", 0.3808, 0, 0.5918], ["Ga", "2a", 0.3835, 0, 0.1914], ["Ga", "2a", 0.7083, 0, 0.0204], ["Ga", "2a", 0.7084, 0, 0.4011]], "relaxed_in": "r²SCAN", "starting_structure": "a guess, made by putting other elements into another crystal's structure, and relaxing or resizing it with learned potentials"}, "values": {"plasma_frequency_eV": 4.01, "rms_fermi_velocity_1e5_m_per_s": 5.65, "resistivity_times_mean_free_path_1e-16_ohm_m2": 19.5, "lowest_plasma_frequency_eV": 3.46, "highest_plasma_frequency_eV": 4.65, "resistivity_times_mean_free_path_along_best_axis_1e-16_ohm_m2": 15.3, "resistivity_times_mean_free_path_along_worst_axis_1e-16_ohm_m2": 26.0}, "ground_state": {"method": "r²SCAN", "program": "dft", "energy_above_hull_meV_per_atom": 5, "magnetic_order": "none"}, "notes_on_the_results": {"notes": ["The plasma frequency is 4.65 eV along b, 3.82 at 19° from the normal to the bc plane and 3.46 at 19° from c, with a root mean square of 4.01. On their own k-mesh, these sums have 0.41 states per eV and atom at the Fermi level.", "The resistivity times λ is 15.3 × 10⁻¹⁶ Ω m² along b, 19.9 at 11° from c and 26.0 at 11° from the normal to the bc plane, with a harmonic mean of 19.5.", "The remaining notes are on the crystal's structure and ground state.", "Learned potentials relaxed some other structures of this formula and put them higher, and DFT didn't calculate them, so one may still be lower."]}, "run_times": {"this_property": ["r²SCAN single point with band energies (6 atoms, 360 k-points, bands at 163 k-points): 26 s on 4 vCPUs (AMD EPYC).", "r²SCAN single point with band energies, 2 runs (6 atoms, 360 k-points): 21 s (bands at 320 k-points) and 35 s (bands at 440 k-points) on 16 vCPUs (AMD EPYC).", "BoltzTraP2, band interpolation and Boltzmann transport, 2 runs (6 atoms, 3 bands): 7 s (163 irreducible k-points) and 8 s (440 irreducible k-points) on 4 vCPUs (AMD EPYC).", "Together these used 18 vCPU-minutes."]}}